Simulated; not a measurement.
{"formula": "AcSi7P10", "space_group": "P1", "property": "Bader charges", "method": {"name": "r²SCAN, with Bader's analysis of the density", "program": "our DFT code", "known_error": "In our tests on over 100 crystals, our DFT code's and VASP's mean charges of an element differed by 0.01 e in the median, and by about 0.3 e at most, in perchlorates, where our DFT code's match a calculation with all the electrons."}, "notes": ["Sites are numbered by element in the order of the structure's list, and are given only where an element's atoms differ by 0.05 e or more.", "A Bader charge is not an oxidation state: in a salt it's usually smaller, and in an alloy it also counts how the atoms share the space.", "Our own script averages the atoms' charges, and gives any maximum of the density on a bond between two like atoms of a non-metal or metalloid to those atoms.", "Electrons between the atoms, as in an electride, count as an atom's unless the density has a maximum there.", "The values leave out spin–orbit coupling."], "values": {"mean_charges_e": {"Ac": 1.99, "Si": 2.04, "P": -1.63}, "charges_of_unlike_sites_e": {"Si1": 2.07, "Si2": 2.04, "Si3": 1.99, "Si4": 2.03, "Si5": 2.03, "Si6": 2.03, "Si7": 2.07, "P1": -1.63, "P2": -1.64, "P3": -1.65, "P4": -1.7, "P5": -1.56, "P6": -1.54, "P7": -1.64, "P8": -1.61, "P9": -1.65, "P10": -1.64}, "mean_basin_volumes_Å3": {"Ac": 26.6, "Si": 8.9, "P": 27.0}}, "structure": {"cell": {"a": 6.129, "b": 8.085, "c": 8.099, "alpha": 107, "beta": 98.61, "gamma": 105.2}, "sites": [["Ac", "1a", 0.0053, 0.0008, -0.0043], ["Si", "1a", 0.0389, 0.8218, 0.4412], ["Si", "1a", 0.2343, 0.5823, 0.0784], ["Si", "1a", 0.412, 0.2919, 0.7289], ["Si", "1a", 0.4828, 0.6386, 0.5203], ["Si", "1a", 0.571, 0.0092, 0.3562], ["Si", "1a", 0.6631, 0.3815, 0.1611], ["Si", "1a", 0.9457, 0.4582, 0.6122], ["P", "1a", 0.0941, 0.3454, 0.8121], ["P", "1a", 0.2046, 0.726, 0.645], ["P", "1a", 0.2713, 0.0887, 0.4413], ["P", "1a", 0.3458, 0.4259, 0.2454], ["P", "1a", 0.4513, 0.844, 0.0705], ["P", "1a", 0.5302, 0.152, 0.9054], ["P", "1a", 0.6681, 0.5532, 0.7251], ["P", "1a", 0.7539, 0.9045, 0.5562], ["P", "1a", 0.8365, 0.2513, 0.3349], ["P", "1a", 0.9144, 0.6433, 0.1534]], "relaxed_in": "r²SCAN", "starting_structure": "a guess, made by putting other elements into another crystal's structure, and relaxing or resizing it with learned potentials"}, "ground_state": {"method": "r²SCAN", "program": "our DFT code", "energy_above_hull_meV_per_atom": 20, "magnetic_order": "none"}, "notes_on_the_results": {"notes": ["The remaining notes are on the crystal's structure and ground state.", "The ground state's Fermi level lies about 0.6 eV above a gap of about 0.9 eV, with 1 electron between them for every 18 atoms."]}, "run_times": {"this_property": ["Our DFT code, r²SCAN single point with Bader charges (18 atoms, 240 k-points): 60 s on 16 vCPUs (Intel Xeon)."]}}